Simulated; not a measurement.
{"material": "Pnma Sr₂Si(001) on Cmce Bi₂TeO₆(010)", "family": "junctions of semiconductors and insulators", "design": {"substrate": "Bi2TeO6", "film": "Sr2Si", "fit": 1}, "method": "One abrupt interface between two stoichiometric slabs in vacuum, at 0 K, with the film strained to the substrate. Indices are on the axes of each space group's standard setting. Each crystal was relaxed beforehand in r²SCAN+rVV10 in VASP. The learned potential PET-MAD ranked its faces and endings, and with D3 chose the arrangement, and but for magnetic metals and some other magnets set the film's thinning and inner displacements and each slab's far face, which DFT holds as they are. r²SCAN+rVV10 in our DFT code (PAW, 480 eV, dipole correction) relaxed up to 6 Å on each side of the interface, and the same atoms of each slab alone, for up to three pairs of endings. The values are those of the pair with the highest work of separation less the cost of its two cuts, which is the potential's less what the bare slabs gain in DFT. Band edges are those of the unstrained bulk crystals in HSE06, plus any spin–orbit shift from r²SCAN in VASP, lined up by the atoms' potentials in each slab's middle, and followed to the interface along any field there.", "check_against_measurements": {"summary": "The valence offsets were compared with published measurements on 103 pairs, whatever face was measured, and the conduction offsets on 40, many of them derived from measured gaps. They were 0.91 and 0.93 eV off (root mean square). Half of the valence offsets were within 0.38 eV, but 19 missed by over 1 eV, and the worst by 3.9 eV. Sorted afterwards, those with a face that is said to be made neutral by a partly filled plane, or with a warning of a field, did no better than predicting no change, and those with a gap of over 6 eV were about 1.2 eV off. The work and the dipole are unchecked. About a fifth of the library was added after this comparison: most of its magnets, ordered alloys and semimetals, every crystal of over 24 atoms, and those with Pr, Nd or a noble gas.", "properties": {"valence offset": {"bar": "missed, with a mean error in a change of 0.92 eV, against a bar of 0.35 and 1.76 for predicting no change", "least_change_taken_as_resolved": "0.95 eV"}, "conduction offset": {"bar": "missed, with a mean error in a change of 0.70 eV, against a bar of 0.35 and 1.42 for predicting no change", "least_change_taken_as_resolved": "0.95 eV"}}}, "known_limit": "Our DFT code often warns that a k-mesh, which is shifted off Γ, lacks the crystal's symmetry. For 107 bulk crystals with that warning, the HSE06 gaps were within 0.1 eV of VASP's. Its effect on the slabs is untested.", "warnings": ["Nothing tests how far the two crystals would react in time, or whether this interface could be grown. Other faces, endings or oxygen contents can give very different values."], "caution": "Some of these results are doubtful; see the notes after them.", "substrate": {"formula": "Bi2TeO6", "space_group": "Cmce", "lattice_lengths_A": [5.362, 16.491, 5.373], "face": "(010)", "cells_in_the_ending": 1, "outer_planes_before_relaxing": "O₂, Bi₂ at 1.3 Å, O₂ at 2.3 Å (the cut goes through a plane of O₄, and leaves it partly filled, with O₂)", "on_the_relaxed_bare_face": "each element's outermost atom lies at a depth of 0.0 Å for O, 1.0 Å for Bi and 4.1 Å for Te", "hse06_gap_eV": 2.97, "r2scan_rvv10_gap_without_spin_orbit_coupling_eV": 2.15, "spin_orbit_coupling_included": true, "bare_ionisation_energy_eV": 8.16, "bare_electron_affinity_eV": 5.19}, "film": {"formula": "Sr2Si", "space_group": "Pnma", "lattice_lengths_A": [8.091, 5.12, 9.56], "face": "(001)", "cells_in_the_ending": 1, "outer_planes_before_relaxing": "Sr, SrSi at 0.8 Å, SrSi at 2.5 Å", "on_the_relaxed_bare_face": "each element's outermost atom lies at a depth of 0.0 Å for Sr and 0.8 Å for Si", "note": "The lattice lengths are the unstrained crystal's, and the bare levels the strained film's.", "hse06_gap_eV": 0.79, "r2scan_rvv10_gap_without_spin_orbit_coupling_eV": 0.59, "spin_orbit_coupling_included": true, "bare_ionisation_energy_eV": 2.8, "bare_electron_affinity_eV": 2.01}, "fit": "2 cells of Sr₂Si(001) on 3 of Bi₂TeO₆(010), with [010] along [100], in 86.4 Å² and 222 atoms; the film is strained by +4.7% and −0.4% in the plane and −1.5% along its normal", "values": {"valence_offset_eV": 2.13, "conduction_offset_eV": -0.04, "work_of_separation_J_per_m2": 2.36, "shortest_distance_across_A": 1.72, "interface_dipole_eV": -3.22, "alignment": "between types I and II, as the two conduction edges are nearly level"}, "standard_errors": {}, "definitions": {"valence_offset_eV": "The film's valence edge less the substrate's.", "conduction_offset_eV": "The film's conduction edge less the substrate's.", "work_of_separation_J_per_m2": "The energy to part the interface into two relaxed slabs, with the film still strained.", "shortest_distance_across_A": "The shortest distance between an atom of the substrate and one of the film.", "interface_dipole_eV": "How far joining raises the film's levels against the substrate's, from where a common vacuum level puts them."}, "search": ["the learned potential PET-MAD, with D3's dispersion, relaxed 32 placings, and has a work of separation of 2.50 J/m² for this one", "Bi₂TeO₆ ends, before relaxing and in one cell of its face, in O₂, Bi₂ at 1.3 Å, O₂ at 2.3 Å (the cut goes through a plane of O₄, and leaves it partly filled, with O₂)", "Sr₂Si ends, before relaxing and in one cell of its face, in Sr, SrSi at 0.8 Å, SrSi at 2.5 Å"], "other_endings": [], "bonding": "shortest distance across 1.72 Å (Si–O, the film's atom first); contacts within 1.17 times their covalent radii and 0.7 Å of both atoms' shortest: Si–O 1.2 per nm² at 1.72 Å, Sr–O 10.4 per nm² at 2.40–2.56 Å", "structure": {"cell_A": [[5.362, 0.0, 0.0], [0.0, 16.12, 0.0], [0.0, 0.0, 61.44]], "symbols": "O O Bi Bi O O O O Te Te O O O O Bi Bi O O O O Bi Bi O O O O Te Te O O O O Bi Bi O O O O Bi Bi O O O O Te Te O O O O Bi Bi O O O O Bi Bi O O O O Te Te O O O O Bi Bi O O O O Bi Bi O O O O Te Te O O O O Bi Bi O O O O Bi Bi O O O O Te Te O O O O Bi Bi O O O O Bi Bi O O O O Te Te O O O O Bi Bi O O O O Bi Bi O O O O Te Te O O O O Bi Bi O O O O Bi Bi O O O O Te Te O O O O Bi Bi O O Sr Si Sr Sr Si Sr Sr Si Sr Sr Si Sr Sr Si Sr Sr Si Sr Sr Si Sr Sr Si Sr Sr Si Sr Sr Si Sr Sr Si Sr Sr Si Sr Sr Si Sr Sr Si Sr Sr Si Sr Sr Si Sr Sr Si Sr Sr Si Sr Sr Si Sr Sr Si Sr", "substrate_atoms": 162, "positions_from_the_learned_potential_A": [[3.95, 1.72, 6.51], [1.27, 0.97, 6.51], [2.91, 0.31, 7.56], [0.22, 2.38, 7.57], [2.53, 2.12, 8.84], [5.21, 0.56, 8.84], [4.23, 3.77, 10.15], [1.54, 4.29, 10.15], [2.64, 2.68, 10.65], [5.32, 0.0, 10.65], [1.06, 1.59, 11.11], [3.74, 1.1, 11.11], [2.68, 3.08, 12.48], [5.36, 4.98, 12.48], [2.68, 5.32, 13.5], [5.36, 2.74, 13.5], [1.34, 4.03, 14.76], [4.02, 4.03, 14.76], [1.34, 1.34, 14.8], [4.02, 1.34, 14.8], [0.0, 0.05, 16.07], [2.68, 2.63, 16.07], [5.36, 2.29, 17.08], [2.68, 0.39, 17.08], [1.34, 4.03, 18.46], [4.02, 4.03, 18.46], [5.36, 2.69, 18.91], [2.68, 0.0, 18.91], [4.02, 1.34, 19.35], [1.34, 1.34, 19.35], [5.36, 3.08, 20.73], [2.68, 4.98, 20.73], [5.36, 5.32, 21.74], [2.68, 2.74, 21.74], [4.02, 4.03, 23.01], [1.34, 4.03, 23.01], [4.02, 1.34, 23.05], [1.34, 1.34, 23.05], [2.68, 0.05, 24.32], [0.0, 2.63, 24.32], [2.68, 2.29, 25.33], [5.36, 0.39, 25.33], [3.57, 4.44, 26.79], [0.97, 3.77, 26.81], [2.62, 2.73, 27.17], [5.32, 0.06, 27.21], [1.65, 1.21, 27.74], [4.28, 2.03, 27.74], [2.55, 3.37, 29.13], [5.23, 4.88, 29.06], [2.13, 5.22, 30.05], [4.75, 3.04, 30.11], [0.84, 4.26, 31.43], [3.56, 4.3, 31.43], [3.95, 7.09, 6.51], [1.27, 6.35, 6.51], [2.91, 5.68, 7.56], [0.22, 7.75, 7.57], [2.53, 7.49, 8.84], [5.21, 5.94, 8.84], [4.23, 9.15, 10.15], [1.54, 9.66, 10.15], [2.64, 8.05, 10.65], [5.32, 5.38, 10.65], [1.06, 6.96, 11.11], [3.74, 6.47, 11.11], [2.68, 8.45, 12.48], [5.36, 10.35, 12.48], [2.68, 10.69, 13.5], [5.36, 8.11, 13.5], [1.34, 9.4, 14.76], [4.02, 9.4, 14.76], [1.34, 6.72, 14.8], [4.02, 6.72, 14.8], [0.0, 5.43, 16.07], [2.68, 8.01, 16.07], [5.36, 7.67, 17.08], [2.68, 5.77, 17.08], [1.34, 9.4, 18.46], [4.02, 9.4, 18.46], [5.36, 8.06, 18.91], [2.68, 5.37, 18.91], [4.02, 6.72, 19.35], [1.34, 6.72, 19.35], [5.36, 8.45, 20.73], [2.68, 10.35, 20.73], [5.36, 10.69, 21.74], [2.68, 8.11, 21.74], [4.02, 9.4, 23.01], [1.34, 9.4, 23.01], [4.02, 6.72, 23.05], [1.34, 6.72, 23.05], [2.68, 5.43, 24.32], [0.0, 8.01, 24.32], [2.68, 7.67, 25.33], [5.36, 5.77, 25.33], [3.5, 9.61, 27.28], [0.92, 8.94, 26.82], [2.52, 7.94, 27.17], [5.22, 5.36, 27.14], [1.51, 6.31, 27.64], [4.16, 6.94, 27.7], [2.27, 8.3, 29.13], [4.85, 9.96, 30.22], [2.91, 10.32, 29.47], [0.52, 8.29, 30.78], [2.0, 9.58, 31.43], [5.32, 7.98, 33.01], [3.95, 12.46, 6.51], [1.27, 11.72, 6.51], [2.91, 11.06, 7.56], [0.22, 13.12, 7.57], [2.53, 12.87, 8.84], [5.21, 11.31, 8.84], [4.23, 14.52, 10.15], [1.54, 15.03, 10.15], [2.64, 13.43, 10.65], [5.32, 10.75, 10.65], [1.06, 12.33, 11.11], [3.74, 11.85, 11.11], [2.68, 13.83, 12.48], [5.36, 15.73, 12.48], [2.68, 16.07, 13.5], [5.36, 13.49, 13.5], [1.34, 14.78, 14.76], [4.02, 14.78, 14.76], [1.34, 12.09, 14.8], [4.02, 12.09, 14.8], [0.0, 10.8, 16.07], [2.68, 13.38, 16.07], [5.36, 13.04, 17.08], [2.68, 11.14, 17.08], [1.34, 14.78, 18.46], [4.02, 14.78, 18.46], [5.36, 13.43, 18.91], [2.68, 10.75, 18.91], [4.02, 12.09, 19.35], [1.34, 12.09, 19.35], [5.36, 13.83, 20.73], [2.68, 15.73, 20.73], [5.36, 16.07, 21.74], [2.68, 13.49, 21.74], [4.02, 14.78, 23.01], [1.34, 14.78, 23.01], [4.02, 12.09, 23.05], [1.34, 12.09, 23.05], [2.68, 10.8, 24.32], [0.0, 13.38, 24.32], [2.68, 13.04, 25.33], [5.36, 11.14, 25.33], [3.59, 15.14, 26.73], [0.98, 14.43, 26.91], [2.65, 13.54, 27.14], [0.05, 10.82, 27.17], [1.67, 11.89, 27.64], [4.25, 12.53, 27.55], [2.75, 13.89, 29.13], [0.1, 15.14, 29.89], [2.03, 15.0, 30.86], [4.85, 13.15, 30.02], [0.94, 13.42, 31.78], [3.53, 13.4, 31.68], [4.78, 3.3, 54.93], [2.1, 4.95, 54.14], [2.1, 16.08, 54.35], [4.78, 5.86, 52.6], [4.78, 0.98, 52.63], [2.1, 2.99, 51.77], [2.1, 15.13, 50.36], [4.78, 4.97, 49.59], [4.78, 1.73, 49.46], [2.1, 4.22, 47.94], [2.1, 0.99, 47.81], [4.77, 6.9, 47.03], [4.78, 2.87, 45.66], [2.1, 5.02, 44.88], [2.1, 0.19, 44.76], [4.78, 5.77, 43.22], [4.78, 0.94, 43.1], [2.11, 3.09, 42.33], [2.1, 15.18, 40.95], [4.78, 4.97, 40.18], [4.78, 1.73, 40.05], [2.1, 4.22, 38.52], [2.1, 0.99, 38.39], [4.69, 6.96, 37.44], [4.82, 3.06, 36.21], [2.15, 5.04, 35.45], [2.14, 0.28, 35.33], [4.87, 5.5, 33.17], [4.84, 1.18, 33.81], [2.17, 2.86, 32.88], [4.78, 11.36, 54.93], [2.1, 13.0, 54.14], [2.1, 8.02, 54.35], [4.78, 13.92, 52.6], [4.78, 9.04, 52.63], [2.1, 11.05, 51.77], [2.1, 7.07, 50.36], [4.78, 13.03, 49.59], [4.78, 9.79, 49.46], [2.1, 12.28, 47.94], [2.1, 9.05, 47.81], [4.77, 14.96, 47.03], [4.78, 10.93, 45.66], [2.1, 13.08, 44.88], [2.1, 8.25, 44.76], [4.78, 13.83, 43.22], [4.78, 9.0, 43.1], [2.11, 11.15, 42.33], [2.1, 7.12, 40.95], [4.78, 13.03, 40.18], [4.78, 9.79, 40.05], [2.1, 12.28, 38.52], [2.1, 9.05, 38.39], [4.79, 14.96, 37.51], [4.78, 11.1, 36.22], [2.17, 13.22, 35.64], [1.93, 8.15, 35.0], [4.83, 14.17, 33.53], [4.67, 9.26, 33.95], [2.19, 11.6, 32.77]], "relaxed_positions_A": [[3.95, 1.72, 6.51], [1.27, 0.97, 6.51], [2.91, 0.31, 7.56], [0.22, 2.38, 7.57], [2.53, 2.12, 8.84], [5.21, 0.56, 8.84], [4.23, 3.77, 10.15], [1.54, 4.29, 10.15], [2.64, 2.68, 10.65], [5.32, 0.0, 10.65], [1.06, 1.59, 11.11], [3.74, 1.1, 11.11], [2.68, 3.08, 12.48], [5.36, 4.98, 12.48], [2.68, 5.32, 13.5], [5.36, 2.74, 13.5], [1.34, 4.03, 14.76], [4.02, 4.03, 14.76], [1.34, 1.34, 14.8], [4.02, 1.34, 14.8], [0.0, 0.05, 16.07], [2.68, 2.63, 16.07], [5.36, 2.29, 17.08], [2.68, 0.39, 17.08], [1.34, 4.03, 18.46], [4.02, 4.03, 18.46], [5.36, 2.69, 18.91], [2.68, 0.0, 18.91], [4.02, 1.34, 19.35], [1.34, 1.34, 19.35], [5.36, 3.08, 20.73], [2.68, 4.98, 20.73], [5.36, 5.32, 21.74], [2.68, 2.74, 21.74], [4.02, 4.03, 23.01], [1.34, 4.03, 23.01], [4.02, 1.34, 23.05], [1.34, 1.34, 23.05], [2.68, 0.05, 24.32], [0.0, 2.63, 24.32], [2.68, 2.29, 25.33], [5.36, 0.39, 25.33], [3.6, 4.42, 26.77], [1.01, 3.8, 26.76], [2.62, 2.73, 27.17], [5.31, 0.07, 27.21], [1.62, 1.23, 27.71], [4.27, 1.97, 27.67], [2.55, 3.35, 29.09], [5.26, 4.89, 29.02], [2.16, 5.23, 29.96], [4.82, 3.03, 30.25], [0.88, 4.29, 31.39], [3.59, 4.34, 31.4], [3.95, 7.09, 6.51], [1.27, 6.35, 6.51], [2.91, 5.68, 7.56], [0.22, 7.75, 7.57], [2.53, 7.49, 8.84], [5.21, 5.94, 8.84], [4.23, 9.15, 10.15], [1.54, 9.66, 10.15], [2.64, 8.05, 10.65], [5.32, 5.38, 10.65], [1.06, 6.96, 11.11], [3.74, 6.47, 11.11], [2.68, 8.45, 12.48], [5.36, 10.35, 12.48], [2.68, 10.69, 13.5], [5.36, 8.11, 13.5], [1.34, 9.4, 14.76], [4.02, 9.4, 14.76], [1.34, 6.72, 14.8], [4.02, 6.72, 14.8], [0.0, 5.43, 16.07], [2.68, 8.01, 16.07], [5.36, 7.67, 17.08], [2.68, 5.77, 17.08], [1.34, 9.4, 18.46], [4.02, 9.4, 18.46], [5.36, 8.06, 18.91], [2.68, 5.37, 18.91], [4.02, 6.72, 19.35], [1.34, 6.72, 19.35], [5.36, 8.45, 20.73], [2.68, 10.35, 20.73], [5.36, 10.69, 21.74], [2.68, 8.11, 21.74], [4.02, 9.4, 23.01], [1.34, 9.4, 23.01], [4.02, 6.72, 23.05], [1.34, 6.72, 23.05], [2.68, 5.43, 24.32], [0.0, 8.01, 24.32], [2.68, 7.67, 25.33], [5.36, 5.77, 25.33], [3.49, 9.61, 27.24], [0.93, 8.93, 26.77], [2.53, 7.95, 27.16], [5.24, 5.35, 27.14], [1.51, 6.33, 27.6], [4.15, 6.93, 27.68], [2.29, 8.3, 29.09], [4.78, 9.99, 30.26], [2.87, 10.33, 29.46], [0.45, 8.3, 30.79], [1.95, 9.59, 31.39], [5.25, 8.01, 32.94], [3.95, 12.46, 6.51], [1.27, 11.72, 6.51], [2.91, 11.06, 7.56], [0.22, 13.12, 7.57], [2.53, 12.87, 8.84], [5.21, 11.31, 8.84], [4.23, 14.52, 10.15], [1.54, 15.03, 10.15], [2.64, 13.43, 10.65], [5.32, 10.75, 10.65], [1.06, 12.33, 11.11], [3.74, 11.85, 11.11], [2.68, 13.83, 12.48], [5.36, 15.73, 12.48], [2.68, 16.07, 13.5], [5.36, 13.49, 13.5], [1.34, 14.78, 14.76], [4.02, 14.78, 14.76], [1.34, 12.09, 14.8], [4.02, 12.09, 14.8], [0.0, 10.8, 16.07], [2.68, 13.38, 16.07], [5.36, 13.04, 17.08], [2.68, 11.14, 17.08], [1.34, 14.78, 18.46], [4.02, 14.78, 18.46], [5.36, 13.43, 18.91], [2.68, 10.75, 18.91], [4.02, 12.09, 19.35], [1.34, 12.09, 19.35], [5.36, 13.83, 20.73], [2.68, 15.73, 20.73], [5.36, 16.07, 21.74], [2.68, 13.49, 21.74], [4.02, 14.78, 23.01], [1.34, 14.78, 23.01], [4.02, 12.09, 23.05], [1.34, 12.09, 23.05], [2.68, 10.8, 24.32], [0.0, 13.38, 24.32], [2.68, 13.04, 25.33], [5.36, 11.14, 25.33], [3.6, 15.11, 26.69], [1.0, 14.44, 26.87], [2.65, 13.54, 27.13], [0.04, 10.83, 27.17], [1.64, 11.92, 27.61], [4.22, 12.49, 27.53], [2.76, 13.88, 29.08], [0.1, 15.16, 29.91], [2.05, 15.03, 30.84], [4.89, 13.17, 30.01], [0.97, 13.43, 31.75], [3.56, 13.4, 31.64], [4.8, 3.31, 54.86], [2.12, 4.96, 54.08], [2.12, 16.1, 54.28], [4.8, 5.88, 52.53], [4.8, 1.0, 52.56], [2.13, 3.01, 51.71], [2.13, 15.15, 50.3], [4.8, 4.99, 49.53], [4.8, 1.75, 49.4], [2.12, 4.24, 47.87], [2.12, 1.0, 47.74], [4.8, 6.92, 46.97], [4.8, 2.89, 45.59], [2.13, 5.03, 44.82], [2.12, 0.21, 44.69], [4.81, 5.78, 43.16], [4.8, 0.96, 43.03], [2.13, 3.1, 42.26], [2.12, 15.2, 40.88], [4.8, 4.99, 40.11], [4.8, 1.75, 39.98], [2.12, 4.24, 38.46], [2.12, 1.0, 38.33], [4.72, 6.98, 37.4], [4.84, 3.06, 36.18], [2.2, 5.08, 35.39], [2.16, 0.31, 35.24], [4.89, 5.52, 33.18], [4.88, 1.29, 33.62], [2.21, 2.94, 32.88], [4.8, 11.37, 54.86], [2.12, 13.02, 54.08], [2.12, 8.04, 54.28], [4.8, 13.94, 52.53], [4.8, 9.06, 52.56], [2.13, 11.07, 51.71], [2.13, 7.09, 50.3], [4.8, 13.05, 49.53], [4.8, 9.81, 49.4], [2.12, 12.3, 47.87], [2.12, 9.06, 47.74], [4.8, 14.98, 46.97], [4.8, 10.95, 45.59], [2.13, 13.09, 44.82], [2.12, 8.27, 44.69], [4.81, 13.84, 43.16], [4.8, 9.02, 43.03], [2.13, 11.16, 42.26], [2.12, 7.14, 40.88], [4.8, 13.05, 40.11], [4.8, 9.81, 39.98], [2.12, 12.3, 38.46], [2.12, 9.06, 38.33], [4.82, 14.98, 37.5], [4.8, 11.15, 36.21], [2.14, 13.27, 35.57], [1.99, 8.23, 35.04], [4.86, 14.22, 33.47], [4.72, 9.28, 33.98], [2.22, 11.61, 32.75]], "largest_force_eV_per_A": 0.04}, "notes_on_the_results": {"warnings": ["Bi₂TeO₆'s bare levels, and so the dipole, are those of its partly filled plane, and may be far from a real surface's. So may the line-up, where the crystals hardly bond.", "The joined cell has next to no gap in r²SCAN, so the offsets depend on how the states there are filled.", "The joined cell has rearranged, moving an atom of O in Bi₂TeO₆ by 2.5 Å, and another search could end elsewhere.", "The crystals have begun to react or mix, and the values include that. These atoms have lost at least half of their shortest bonds to their own crystal, and are bonded to the other: 1 O of Bi₂TeO₆ (from Bi to Si)."]}, "run_times": ["structure search with the learned potential PET-MAD and D3 (222 atoms): 1,162 s on 16 vCPUs (AMD EPYC).", "r²SCAN+rVV10 potentials and edges of a bulk crystal in our DFT code, 2 runs (12 to 18 atoms): 6 to 8 s each on 16 vCPUs (AMD EPYC).", "HSE06 band edges of a bulk crystal in our DFT code, 2 runs (12 to 18 atoms): 10 to 26 s each on 16 vCPUs (AMD EPYC, Intel Xeon).", "r²SCAN+rVV10 relaxation of a slab in our DFT code, 3 runs (60 to 222 atoms): 83 to 1,152 s each on 16 vCPUs (Intel Xeon).", "r²SCAN+rVV10 single point of a slab in our DFT code, 3 runs (60 to 222 atoms): 53 to 471 s each on 16 vCPUs (Intel Xeon)."]}